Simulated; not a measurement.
{"property": "local vibrational modes of a defect", "host": "4H-SiC", "formula": "SiC", "defect": "S on a site of C paired with a vacancy of C", "symbol": "S_C–v_C", "charge": "0", "space_group_of_the_host": "P6_3mc", "series": ["Local modes of S on a site of C paired with another defect, in 4H-SiC", "Local modes of S_C–v_C in 4H-SiC, by charge", "Local modes of S_C–v_C(0) across hosts"], "method": "Every value is calculated by DFT, and not measured, in the plane-wave PAW program VASP 6.6.1, and is in the meta-GGA r²SCAN unless it's under another method's name. The cell has 96 sites, on the lattice of r²SCAN in our DFT code, with one mean-value k-point, a cutoff of 500 eV and the PAW files C_GW_new, S_GW and Si. Each run began with a rough one in PBEsol. The form and spin that it starts from were the lowest at this charge in HSE06, in a search of many sites, shapes and spins in our DFT code, on an earlier build, in which this charge is stable for some Fermi levels. That leaves out states whose carrier spreads into the host's bands. Such a search misses a lower form in about 4% of cases. r²SCAN relaxed that start, and moved the light atom (S#1) by ±0.02 Å along three axes. The other force constants began as the perfect supercell's in r²SCAN, with guessed springs for new bonds. Those that a local mode needs were then calculated, by further moves along it, until at least 95% of it lay along calculated moves. That analysis is by our own code. To compare methods, the screened hybrid HSE06 and the GGAs PBEsol and RPBE were each set to relax the defect in that cell, and to move one light atom there along its stiffest axis. All keep that one lattice. Each method's own would change its values. There is no dispersion term, spin–orbit coupling, temperature or zero-point expansion of the lattice.", "lab_check": "For modes of heavier atoms, r²SCAN passed a check against 45 measured lines in semiconductors, with none in an oxide. It found no mode for one. Its harmonic values of the rest were 2.0% off on average and 9% at worst, and its changes between defects in one host were 8% off, with the right sign in 269 of the 270 that were over 3%. HSE06 was about 2% off, and PBEsol and RPBE 3 to 4% too low. Over both H and heavier atoms, 45 isotope shifts were 4.6% off. Most of the measured lines were read in abstracts, reviews and tables, and no mode in a gap of the host's bands was among them.", "known_error": "In 95 defects in oxides, nitrides and other crystals with wide gaps, a cell of about twice this size changed local modes by 0.5% on average and 2.6% at most, but for one that relaxed otherwise. A 2×2×2 k-mesh changed those of about 120 defects by 0.2% on average and 3% at most. Harder PAW files at 950 eV changed 115 defects' modes by 0.5% on average and 7% at most. Moving every atom changed three defects' by at most 0.2%. A mode near a band's edge can count as local in one cell and not in another, and one can be missed if it's weakly localised, above all in a gap, or if it lies mostly on a displaced neighbour. Under 1,000 cm⁻¹ HSE06's values, which come from its forces, are now and then rough. ", "definitions": "A local mode here lies outside the perfect crystal's phonon bands (over 1% above their top, or in a gap and 2.5% clear of them), and has at least 30% of its kinetic energy on the light atoms and their neighbours. The defect's other atoms may have modes of their own, which are given apart, and only where they were calculated and lie over 2% above the bands. The point group is that of the atoms within about 3 Å of the defect, to 0.05 Å. Modes that it makes degenerate are given as one, at their mean, since the cell's shape and its k-points can split them, and can lower the point group too. Wavenumbers are harmonic unless they're called anharmonic, and are for each element's commonest isotope. Whether a mode shows in infrared absorption or Raman scattering isn't calculated. A light atom's force constants and own wavenumbers are with every other atom held, along its three principal axes, and aren't lines of a spectrum. Its quartiles are those of the wavenumbers among which its kinetic energy along that axis is shared once all atoms move. Inside the host's bands these are rough, since they rest mostly on the perfect crystal's force constants, and are no sharp lines. A small v is a vacancy.", "notes": ["In the search r²SCAN preferred a somewhat different structure, so in r²SCAN this one may be metastable."], "structure_in_r²SCAN": {"shape": "One S lies on a 4-fold site of C, with 4 Si at 2.16 to 2.43 Å. A 4-fold site of C is empty, 2.99 Å from the S. Of the host's other atoms, these have drawn together: Si–Si from 3.08 to 2.27 Å, Si–Si from 3.08 to 2.46 Å and Si–Si from 3.08 to 2.42 Å.", "point_group": "C1", "atoms_Å": {"S#1": "0.000 0.000 0.000", "Si#2": "1.812 -0.935 0.707", "Si#3": "0.060 0.085 -2.161", "Si#4": "0.048 2.059 0.697", "Si#5": "-1.660 -1.720 0.441"}, "largest_force_left_eV/Å": 0.009}, "electrons_in_r²SCAN": {"net_spin_μB": 0, "least_gap_within_one_spin_at_the_k_point_eV": 1.73, "energies_of_other_net_spins_above_it_unrelaxed_eV": {"2 μB": 1.55}}, "top_of_the_host's_phonon_bands_in_r²SCAN": "956 cm⁻¹, from the force constants of a perfect cell of 160 sites. Those lack the long-range field of the longest longitudinal optical waves, which may lie higher, or in a gap. Without that field a gap among the optical bands can also close, and a mode in it then isn't listed.", "local_modes": "In r²SCAN none was found about S#1, whose motion is shared among the host's own modes, or only weakly localised.", "light_atoms_in_r²SCAN": [{"atom": "S#1", "neighbours_Å": {"Si#2": 2.158, "Si#3": 2.163, "Si#4": 2.175, "Si#5": 2.43}, "principal_axes": [{"axis": "-0.53 0.32 -0.78", "force_constant_eV/Å²": 20.8, "own_wavenumber_cm⁻¹": 421, "quartiles_cm⁻¹": [290, 410, 510]}, {"axis": "0.35 -0.76 -0.55", "force_constant_eV/Å²": 19.5, "own_wavenumber_cm⁻¹": 407, "quartiles_cm⁻¹": [270, 390, 510]}, {"axis": "0.77 0.57 -0.29", "force_constant_eV/Å²": 11.9, "own_wavenumber_cm⁻¹": 319, "quartiles_cm⁻¹": [250, 310, 330]}]}], "own_wavenumber_of_S#1_along_its_stiffest_axis": {"by_method_cm⁻¹": {"r²SCAN": 421, "HSE06": 422, "PBEsol": 407, "RPBE": 412}, "methods'_range_as_%_of_their_mean": 3.6}, "bonds_by_method_Å": {"mean from S#1 to Si#2, Si#3 and Si#4": {"r²SCAN": 2.165, "HSE06": 2.166, "PBEsol": 2.173, "RPBE": 2.172}}, "host_crystal": {"primitive_cell_Å": ["3.0779 0.0000 0.0000", "-1.5390 2.6655 0.0000", "0.0000 0.0000 10.0772"], "supercell_matrices": {"96 sites": [[4, 2, 0], [-2, 2, 0], [1, 2, 1]]}}, "run_times": ["r²SCAN relaxation, force constants and local modes, in VASP, in the small cell (95 atoms): 655 s on 16 vCPUs (Intel Xeon).", "HSE06 relaxation and displacements, in VASP, in the small cell (95 atoms): 889 s on 32 vCPUs (AMD EPYC).", "PBEsol relaxation and displacements, in VASP, in the small cell (95 atoms): 167 s on 16 vCPUs (AMD EPYC).", "RPBE relaxation and displacements, in VASP, in the small cell (95 atoms): 274 s on 16 vCPUs (Intel Xeon).", "r²SCAN single point at another spin, in VASP, in the small cell (95 atoms): 160 s on 16 vCPUs (Intel Xeon)."]}